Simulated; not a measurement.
{"film": "amorphous In–Ga–Zn oxide (In:Ga:Zn = 1:3:2)", "defect": "one F in place of an O", "series": "F atoms in place of O in amorphous In–Ga–Zn oxide (In:Ga:Zn = 1:3:2), from site to site", "method": "Plane-wave PAW DFT in our DFT code, at the one k-point (¼, ¼, ¼) and at the film's own fixed lattice. r²SCAN found the structures, with the middle of a smooth cutoff at 330 eV in the searches and then at 540 eV. HSE06, DD-PBE0 and HISS are single points at those structures, at 510 eV. DD-PBE0 has 1/ε∞ = 0.294 of exact exchange, by the film's calculated ε∞, and HISS is a double range-separated hybrid. An even number of electrons was relaxed without spin, and then tested for a lower magnetic state in r²SCAN, but not in the hybrids. \"HSE06, relaxed\" is no single point, but has each structure converged again in HSE06. At each charge DFT relaxed starting structures about the site. Where a first round of those gave a form of the wanted sort, with an even number of electrons, a learned potential proposed more. The lowest form of that sort was taken, which needn't be the lowest in the cell. Where hops were searched, it then settled, step by step, into any lower minimum that it reaches with its charge kept, either over less than 0.2 eV or, if that minimum is no hop away, by a way no higher than its lowest hop. The film wasn't annealed about it. At +1 it's the ion F⁻ at the chosen O's site, or within 2.5 Å of it. At −1, r²SCAN searched for a form that traps two further electrons on metals, of which one lies within 4.2 Å of that site or of the ion. Where there is none, or the level (+1/−1) lies over the conduction edge, it's a shallow donor as far as this search shows, and any such trap is at most metastable. Its starts had the ion at or beside its site, so that form and level are for an ion that has had no time to diffuse away. Parting into a neutral vacancy and a distant ion is often lower, and is estimated apart, where both were calculated. That adds the vacancy's formation energy to that of the added ion that is its cell's lowest in r²SCAN, with no interaction or barrier. Charge 0 wasn't searched, since all three traps of one electron that we tested gave it to the band in a larger cell. A hop moves the defect by over 1.5 Å, or changes which anions are bonded to each other. It keeps its charge all the way, and in r²SCAN has a barrier back of at least 0.15 eV. Ways on which the charge leaves for a band weren't aimed at, and don't count. A move of under 2.5 Å counts only if the ion both loses a metal and gains one. Changing places with an O was hardly searched. A hop may only cross the void that it's in, and leaving that can take several times as much, so the lowest doesn't show how mobile it is. Its hops were aimed at places between the film's atoms. Most leave its own site vacant, though an O may move in. Those by way of a second vacancy, which may be far lower, weren't searched. A hop's barrier is r²SCAN's highest saddle over the start, with no zero-point energy or correction for images. Where it has several, those within 0.1 eV of that one were tested too, and some lower ones, as where its prefactor is large. Its rate adds the waiting time over any of them that lengthens the wait by a quarter or more in some method. An untested one may still be the slowest. A rate is along that one way, and counts no time in any minimum but the start. A hop's end may fall further. A single hop may be undone, so these aren't the activation energies of diffusion. Climbing-image nudged elastic bands (NEBs) ran towards the likeliest neighbouring minima. A saddle was sought at each hump, and any that converged was relaxed down both sides, until saddles, or NEBs with no hump, joined the two ends, or a few rounds had run. The lowest hops found are given, with each sort of end in turn. Rates are from harmonic transition-state theory with quantum modes and no thermal expansion, times Skodje and Truhlar's tunnelling factor for a parabolic barrier. A prefactor is one saddle's rate divided by exp(−barrier/kT), so it includes the zero-point energy, which the barrier leaves out. Every method's rate has r²SCAN's prefactor, in which any other mode within 15 cm⁻¹ of zero counts as 15. The modes are the whole cell's, at the lower cutoff. Structures and charges are r²SCAN's. A way that was still unjoined after a few rounds of NEBs was dropped, unless those put it under every joined hop, in which case more were run. In, Ga and Zn count as bonded to O, F or N within 2.65, 2.35 and 2.5 Å, and to Cl within 0.35 more. Two anions are bonded within 2.1 Å, or 2.3 with Cl. A metal's count of O leaves out an added O₂. Its bond to O is broken or made if it passes that length by 0.15 Å on both sides.", "film's_making": "The film is modelled by 8 cubic, periodic and stoichiometric cells of 168 atoms, with no surface and no hydrogen of their own. A learned potential cooled each from a melt, at 10 K/ps from 1,900 to 700 K, at no pressure. r²SCAN relaxed the cells to zero pressure, though a cube keeps a shear stress of about 1 GPa, and aged them: it put a vacancy (neutral, and +2) or a proton at each O, or a hydride beside each metal atom, relaxed, undid that and relaxed again, and kept any form that was over 0.04 eV lower with no O–O or metal–metal bond. A wider search can still find lower ones. A sputtered or ALD film isn't made so, and its structure may differ.", "known_errors": "At 14 sites of seven such defects in two compositions, r²SCAN's search was repeated with about twice the starts and paths. Two, of F and Cl in an O's place, found lower starts and hadn't ended. Of the others' 14 lowest barriers, eight stayed within 0.05 eV, and six fell, by 3 to 23%, so a lower hop is often missed. Converged again in cells four times as large, in r²SCAN at the lower cutoff, 13 barriers moved by 0.06 eV (root mean square; 4% of their mean), and one of them by about 20%. Another, which moves 26 atoms, didn't converge there. At the same structures, 94 r²SCAN barriers, none of them O₂'s, differed in VASP by 0.05 eV (root mean square; 4% of their mean), and the oxide ion's by 9%. Against the RPA at the same structures, 131 barriers of F, Cl, N₂ and the oxide ion differed by 8% in r²SCAN, 4% in HSE06, 5% in DD-PBE0 and 14% in HISS (root mean squares, over their mean of 1.3 eV). These defects' prefactors weren't tested, and nor was the harmonic approximation.", "lab_check": "We know of no measured barrier or rate that is surely this defect's, so these values are unchecked.", "cell": {"atoms": "In12 Ga36 Zn24 O96", "side_Å": 12.82, "film's_density_g/cm³": 5.48}, "site": "cell 1, site 145 (Ga2Zn), an O that was chosen at random, apart from its cell's others", "charges": [{"charge": "+1", "start": {"it_is": "a fluoride ion", "its_anions": [{"atom": "F", "its_metals_(and_how_many_O_each_has)": "Ga at 1.82 Å (3 O), Zn at 2.03 Å (4 O)", "Bader_charge_e": -0.77}]}, "search": "18 relaxations at neighbouring places, 9 NEBs and 10 saddles, some of which may be the same", "hops": [{"hop": "F moves to another place", "its_move_Å": 2.78, "its_metals": {"kept": "none", "lost": "GaZn", "gained": "GaZn2"}, "from_its_site_at_the_start_and_the_end_Å": [1.4, 4.0], "an_O_ends_within_1_Å_of_where_it_was": false, "saddles_on_the_way": 2, "film's_change": {"furthest_move": "F by 2.78 Å", "move_over_0.5_Å": "1 F and 2 O", "bonds_broken": "1 In–O", "bonds_made": "1 Ga–O and 1 Zn–O"}, "saddle": {"its_unstable_mode_moves_most": "F", "its_anions": [{"atom": "F", "its_metals_(and_how_many_O_each_has)": "Ga at 2.07 Å (4 O)", "Bader_charge_e": -0.8}], "atoms_within_3.5_Å_of_the_moving_F_xyz": "F 0.00 0.00 0.00; Ga 1.98 0.59 -0.12; Ga -0.12 -0.64 2.36; O 1.07 0.66 2.22; O 2.20 -1.34 0.10; O 1.28 2.37 -0.17; Zn -1.45 -1.47 -2.11; O -0.25 -2.69 -1.20; Zn 0.06 2.65 -1.58; In 0.35 2.55 1.73; Ga 1.58 -2.47 -1.26; O -2.95 -0.60 -1.12; O -1.48 2.86 0.63; O 0.57 -2.30 2.27; Zn -3.08 -1.04 0.72; O -2.78 0.53 1.90; O -1.78 2.11 -2.12", "imaginary_wavenumber_cm⁻¹": 178}, "end": {"it_is": "a fluoride ion", "its_anions": [{"atom": "F", "its_metals_(and_how_many_O_each_has)": "Ga at 1.94 Å (4 O), Zn at 2.33 Å (4 O), Zn at 2.44 Å (5 O)", "Bader_charge_e": -0.8}]}, "end_over_the_start_eV": {"r²SCAN": 0.66, "HSE06": 0.72, "DD-PBE0": 0.75, "HISS": 0.88, "HSE06, relaxed": 0.73}, "barrier_eV": {"r²SCAN": 1.43, "HSE06": 1.47, "DD-PBE0": 1.52, "HISS": 1.64, "HSE06, relaxed": 1.47}, "barrier's_range_across_methods": {"eV": 0.22, "percent_of_their_mean": 14}, "zero-point_change_eV": -0.04, "rates": {"100 °C": {"prefactor_THz": 28.0, "log10_of_the_rate_per_second": {"r²SCAN": -5.8, "HSE06": -6.3, "DD-PBE0": -7.0, "HISS": -8.7, "HSE06, relaxed": -6.4}, "range_in_decades": 2.9}, "250 °C": {"prefactor_THz": 24.0, "log10_of_the_rate_per_second": {"r²SCAN": -0.4, "HSE06": -0.7, "DD-PBE0": -1.2, "HISS": -2.5, "HSE06, relaxed": -0.8}, "range_in_decades": 2.1}, "400 °C": {"prefactor_THz": 22.0, "log10_of_the_rate_per_second": {"r²SCAN": 2.7, "HSE06": 2.4, "DD-PBE0": 2.0, "HISS": 1.0, "HSE06, relaxed": 2.3}, "range_in_decades": 1.6}}}], "barriers_of_the_other_hops_that_were_found,_in_r²SCAN_at_the_lower_cutoff_eV": [2.12, 2.25, 2.34, 3.11]}], "note_on_the_runs": "A run of rough relaxations has up to four, with the time of all and the steps of the longest.", "run_times": ["rough r²SCAN relaxations of a search, in our DFT code, 5 runs (168 atoms): 414 to 1,335 s each on 4 vCPUs (AMD EPYC, Intel Xeon).", "rough r²SCAN bands, with their saddles and descents, in our DFT code, 9 runs (168 atoms): 561 to 3,481 s each on 4 vCPUs (AMD EPYC, Intel Xeon).", "r²SCAN saddle search and single point, in our DFT code (168 atoms): 448 s on 8 vCPUs (Intel Xeon).", "single points in HSE06, DD-PBE0, HISS, with the search for lower states, in our DFT code, 2 runs (168 atoms): 1,257 to 1,265 s each on 16 vCPUs (Intel Xeon).", "HSE06 saddle search and single point, in our DFT code (168 atoms): 1,135 s on 16 vCPUs (AMD EPYC).", "r²SCAN relaxation and single point, in our DFT code (168 atoms): 374 s on 8 vCPUs (Intel Xeon).", "HSE06 relaxation and single point, in our DFT code (168 atoms): 551 s on 16 vCPUs (AMD EPYC).", "the whole cell's rough r²SCAN force constants, by finite differences, in our DFT code, 2 runs (168 atoms): 14,375 to 15,188 s each on 4 vCPUs (AMD EPYC)."]}